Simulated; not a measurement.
{"formula": "FrAlTe2", "space_group": "C2/c", "property": "orbital make-up of the electronic states", "method": {"name": "r²SCAN+rVV10, with Löwdin's projections of the states", "program": "our DFT code", "known_error": "In our tests on 61 crystals, our DFT code and VASP agreed within 0.05 eV on a centre and 1 point on a share nine times in ten, but another choice of orbitals often changes a share by 10 to 60% of itself, and typically moves a centre by 0.1 eV, or by 0.3 for an early metal's d and 0.7 for a metal's p."}, "notes": ["Our DFT code projects the states on free atoms' orbitals, made orthogonal by Löwdin's method, and our own script averages over energy, so counts and shares are approximate.", "A shell's centre is the mean energy of the middle 80% of its filled states, over all its element's atoms, and its marks are the means around their 10% and 90% points. Its count includes its share of the bonds, so a formally empty shell has one too.", "Energies are from the valence-band top, and states are counted down to −17 eV. A shell may have gaps between its marks, so its centre is a mean and needn't be a level. Weight in a distant band can pull a mark far out, and the centre too.", "The shares of the highest filled and the lowest empty state are means over any states that are degenerate with them. Those within 0.3 eV can differ, since a flatter band nearby can outweigh that state.", "These states are calculated without spin–orbit coupling, which would split Te 5p.", "The remaining notes are on the crystal's structure and ground state.", "Nearly all the compounds of Fr from which the hull is built are copies of like elements' compounds, so a missing competing phase is likelier than usual.", "The gap in r²SCAN+rVV10 is typically 20 to 30% too narrow, by our tests."], "caution": "Some of these results are doubtful; see the notes after them.", "values": {"filled_shells": {"Al 3p": {"electrons_per_atom": 1.9, "centre_eV": null, "lower_mark_eV": null, "upper_mark_eV": -1.4}, "Te 5s": {"electrons_per_atom": 1.7, "centre_eV": -10.24, "lower_mark_eV": -11.2, "upper_mark_eV": -6.2}, "Te 5p": {"electrons_per_atom": 4.7, "centre_eV": -1.6, "lower_mark_eV": -4.0, "upper_mark_eV": -0.4}}, "shares_within_0.3_eV_of_the_valence_band_top_percent": {"Te 5p": 97, "Al 3p": 1, "the rest": 3}, "shares_within_0.3_eV_of_the_conduction_band_bottom_percent": {"Te 5p": 22, "Al 3p": 10, "Te 5s": 1, "the rest": 68}, "shares_of_the_highest_filled_state_percent": {"Te 5p": 98, "the rest": 1}, "shares_of_the_lowest_empty_state_percent": {"Te 5p": 16, "Al 3p": 12, "Te 5s": 1, "the rest": 71}}, "structure": {"cell": {"a": 8.14, "b": 13.473, "c": 6.577, "beta": 114.07}, "sites": [["Fr", "4e", 0, 0.1369, 0.25], ["Al", "4e", 0, 0.5023, 0.25], ["Te", "8f", 0.1892, 0.3897, 0.0996]], "relaxed_in": "r²SCAN+rVV10", "starting_structure": "a guess, made by putting other elements into another crystal's structure, with its cell estimated from like compounds, by learned potentials and a fit to DFT's volumes"}, "ground_state": {"method": "r²SCAN+rVV10", "program": "our DFT code", "energy_above_hull_meV_per_atom": 0, "magnetic_order": "none"}, "notes_on_the_results": {"notes": ["Part of Al 3p lies far down, among the s bands, which pull its lower mark down to −10.5 eV, and can pull its centre too, which comes out at −4.64 eV, so neither is given as a value.", "The rest of the states lies in shells that aren't named, such as most elements' outer s, or in no orbital, as between the atoms. At the conduction-band bottom it is so large that the named shells are a poor description. Most metals' empty p shells aren't projected on, so their neighbours' counts and shares take in part of that weight."]}, "run_times": {"this_property": ["Our DFT code, r²SCAN+rVV10 single point with density of states (8 atoms, 4×4×4 k-mesh, 9×9×9 k-mesh for the density of states): 36 s on 16 vCPUs (AMD EPYC)."]}}